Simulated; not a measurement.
{"series": "Adsorption of water and the alcohols, ROH, on GaAs(100)-(2×2), ending in As dimers with one H each", "what_changes": "the group R", "about": "These values are gathered from the members' own records, and the series may have further members that aren't given here. A pair of members is compared in the methods that have both. The methods disagree on it if two put it in opposite orders, each by more than any stated margin, and it's otherwise too close to tell if one is within that margin. Signs are counted likewise. A percentage is null where the mean size is within the margin. Agreement between methods doesn't show that they're right.", "quantities": [{"quantity": "adsorption energy, in eV", "methods_and_checks": ["Plane-wave PAW DFT, with one adsorbate in a periodic slab's cell. A learned potential proposed the poses, r²SCAN+rVV10 relaxed the best, and the other functionals took its lowest structure, which they relaxed again on metals and left as it was elsewhere, so another form may be lower in them. Each value is for the lowest structure found in which the adsorbate stays whole, counted from the clean slab and the free adsorbate, and is negative for binding. A member that reacted in every start, or in effect in its lowest structure, is missing. Reactions weren't searched for and no barrier was calculated, so a member with no remark on a lower product may be only metastable too. Members can also differ in their cell, as each one's coverage shows, and unlike surfaces in their slab's thickness and in how fully they're ended."], "members": [{"member": "H2O", "note": "0.8 per nm²; no bond to the surface; its class is unchecked against measurements", "r²SCAN+rVV10": -0.36, "rev-vdW-DF2": -0.28, "RPBE-D3": -0.27, "HSE06-D3": -0.33, "ωB97M-V": -0.38}, {"member": "MeOH", "note": "0.8 per nm²; no bond to the surface; its class is unchecked against measurements", "r²SCAN+rVV10": -0.41, "rev-vdW-DF2": -0.35, "RPBE-D3": -0.34, "HSE06-D3": -0.42, "ωB97M-V": -0.44}, {"member": "EtOH", "note": "0.8 per nm²; no bond to the surface; its class is unchecked against measurements", "r²SCAN+rVV10": -0.47, "rev-vdW-DF2": -0.4, "RPBE-D3": -0.4, "HSE06-D3": -0.49, "ωB97M-V": -0.51}], "agreement": {"margin": 0.05, "all methods": {"on_each_member's_sign": {"agree": 3, "disagree": 0}, "on_each_pair's_order": {"agree": 1, "disagree": 0, "too_close_to_tell": 2}}, "rev-vdW-DF2 against r²SCAN+rVV10": {"on_each_member's_sign": {"agree": 3, "disagree": 0}, "on_each_pair's_order": {"agree": 1, "disagree": 0, "too_close_to_tell": 2}, "mean_difference": 0.07, "mean_absolute_difference_as_percent_of_the_mean_size": 16.9, "mean_absolute_difference_in_changes_between_members_as_percent_of_their_mean_size": 18.2}, "RPBE-D3 against r²SCAN+rVV10": {"on_each_member's_sign": {"agree": 3, "disagree": 0}, "on_each_pair's_order": {"agree": 2, "disagree": 0, "too_close_to_tell": 1}, "mean_difference": 0.0767, "mean_absolute_difference_as_percent_of_the_mean_size": 18.5, "mean_absolute_difference_in_changes_between_members_as_percent_of_their_mean_size": 18.2}, "HSE06-D3 against r²SCAN+rVV10": {"on_each_member's_sign": {"agree": 3, "disagree": 0}, "on_each_pair's_order": {"agree": 2, "disagree": 0, "too_close_to_tell": 1}, "mean_difference": 0.0, "mean_absolute_difference_as_percent_of_the_mean_size": 4.8, "mean_absolute_difference_in_changes_between_members_as_percent_of_their_mean_size": 45.5}, "ωB97M-V against r²SCAN+rVV10": {"on_each_member's_sign": {"agree": 3, "disagree": 0}, "on_each_pair's_order": {"agree": 2, "disagree": 0, "too_close_to_tell": 1}, "mean_difference": -0.03, "mean_absolute_difference_as_percent_of_the_mean_size": 7.3, "mean_absolute_difference_in_changes_between_members_as_percent_of_their_mean_size": 18.2}}}]}